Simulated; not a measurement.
{"material": "Pm-3m K₃OI(110) on Pbcn CaNb₂O₆(010)", "family": "junctions of semiconductors and insulators", "design": {"substrate": "CaNb2O6", "film": "K3OI", "fit": 1}, "method": "One abrupt interface between two stoichiometric slabs in vacuum, at 0 K, with the film strained to the substrate. Indices are on the axes of each space group's standard setting. Each crystal was relaxed beforehand in r²SCAN+rVV10 in VASP. The learned potential PET-MAD ranked its faces and endings, and with D3 chose the arrangement, and but for magnetic metals and some other magnets set the film's thinning and inner displacements and each slab's far face, which DFT holds as they are. r²SCAN+rVV10 in our DFT code (PAW, 480 eV, dipole correction) relaxed up to 6 Å on each side of the interface, and the same atoms of each slab alone, for up to three pairs of endings. The values are those of the pair with the highest work of separation less the cost of its two cuts, which is the potential's less what the bare slabs gain in DFT. Band edges are those of the unstrained bulk crystals in HSE06, plus any spin–orbit shift from r²SCAN in VASP, lined up by the atoms' potentials in each slab's middle, and followed to the interface along any field there.", "check_against_measurements": {"summary": "The valence offsets were compared with published measurements on 103 pairs, whatever face was measured, and the conduction offsets on 40, many of them derived from measured gaps. They were 0.91 and 0.93 eV off (root mean square). Half of the valence offsets were within 0.38 eV, but 19 missed by over 1 eV, and the worst by 3.9 eV. Sorted afterwards, those with a face that is said to be made neutral by a partly filled plane, or with a warning of a field, did no better than predicting no change, and those with a gap of over 6 eV were about 1.2 eV off. The work and the dipole are unchecked. About a fifth of the library was added after this comparison: most of its magnets, ordered alloys and semimetals, every crystal of over 24 atoms, and those with Pr, Nd or a noble gas.", "properties": {"valence offset": {"bar": "missed, with a mean error in a change of 0.92 eV, against a bar of 0.35 and 1.76 for predicting no change", "least_change_taken_as_resolved": "0.95 eV"}, "conduction offset": {"bar": "missed, with a mean error in a change of 0.70 eV, against a bar of 0.35 and 1.42 for predicting no change", "least_change_taken_as_resolved": "0.95 eV"}}}, "warnings": ["Only those faces of CaNb₂O₆ that have small cells were tried, so it may have one of lower energy.", "Nothing tests how far the two crystals would react in time, or whether this interface could be grown. Other faces, endings or oxygen contents can give very different values."], "caution": "Some of these results are doubtful; see the notes after them.", "substrate": {"formula": "CaNb2O6", "space_group": "Pbcn", "lattice_lengths_A": [14.981, 5.737, 5.206], "face": "(010)", "cells_in_the_ending": 1, "outer_planes_before_relaxing": "O₄, Nb₂O₂ at 0.5 Å, Ca₂ at 1.0 Å, Nb₂O₂ at 1.5 Å", "on_the_relaxed_bare_face": "each element's outermost atom lies at a depth of 0.0 Å for O, 1.0 Å for Ca and 1.0 Å for Nb", "hse06_gap_eV": 5.28, "r2scan_rvv10_gap_without_spin_orbit_coupling_eV": 4.18, "spin_orbit_coupling_included": true, "bare_ionisation_energy_eV": 8.64, "bare_electron_affinity_eV": 3.35}, "film": {"formula": "K3OI", "space_group": "Pm-3m", "lattice_lengths_A": [5.258, 5.258, 5.258], "face": "(110)", "cells_in_the_ending": 1, "outer_planes_before_relaxing": "K, KOI at 1.9 Å (the cut goes through a plane of K₂, and leaves it partly filled, with K)", "on_the_relaxed_bare_face": "each element's outermost atom lies at a depth of 0.0 Å for K, 1.5 Å for I and 1.6 Å for O", "note": "The lattice lengths are the unstrained crystal's, and the bare levels the strained film's.", "hse06_gap_eV": 2.36, "r2scan_rvv10_gap_without_spin_orbit_coupling_eV": 1.57, "spin_orbit_coupling_included": true, "bare_ionisation_energy_eV": 2.13, "bare_electron_affinity_eV": -0.22}, "fit": "2 cells of K₃OI(110) on 1 of CaNb₂O₆(010), with [001] along [001], in 78.0 Å² and 176 atoms; the film is strained by +0.7% and −1.0% in the plane and +0.1% along its normal", "values": {"valence_offset_eV": 4.33, "conduction_offset_eV": 1.4, "work_of_separation_J_per_m2": 0.39, "shortest_distance_across_A": 2.69, "interface_dipole_eV": -2.18, "alignment": "staggered (type II), with the lower conduction edge in CaNb₂O₆ and the higher valence edge in K₃OI"}, "standard_errors": {"valence_offset_eV": 0.2, "conduction_offset_eV": 0.2, "interface_dipole_eV": 0.2}, "definitions": {"valence_offset_eV": "The film's valence edge less the substrate's.", "conduction_offset_eV": "The film's conduction edge less the substrate's.", "work_of_separation_J_per_m2": "The energy to part the interface into two relaxed slabs, with the film still strained.", "shortest_distance_across_A": "The shortest distance between an atom of the substrate and one of the film.", "interface_dipole_eV": "How far joining raises the film's levels against the substrate's, from where a common vacuum level puts them.", "standard_errors": "Rough allowances for tied endings, a field in a slab, charge in r²SCAN's bands or a semimetal's gap on the k-mesh. They aren't statistical, and leave out the method's own error."}, "search": ["the learned potential PET-MAD, with D3's dispersion, relaxed 32 placings, and has a work of separation of 0.71 J/m² for this one", "CaNb₂O₆ ends, before relaxing and in one cell of its face, in O₄, Nb₂O₂ at 0.5 Å, Ca₂ at 1.0 Å, Nb₂O₂ at 1.5 Å", "K₃OI ends, before relaxing and in one cell of its face, in K, KOI at 1.9 Å (the cut goes through a plane of K₂, and leaves it partly filled, with K)"], "other_endings": [], "bonding": "shortest distance across 2.69 Å (K–O, the film's atom first); contacts within 1.17 times their covalent radii and 0.7 Å of both atoms' shortest: K–O 6.4 per nm² at 2.69–2.88 Å", "structure": {"cell_A": [[5.206, 0.0, 0.0], [0.0, 14.981, 0.0], [0.0, 0.0, 53.76]], "symbols": "O O O O O O Nb Nb Ca Ca Nb Nb O O O O O O O O O O O O Nb Nb Ca Ca Nb Nb O O O O O O O O O O O O Nb Nb Ca Ca Nb Nb O O O O O O O O O O O O Nb Nb Ca Ca Nb Nb O O O O O O O O O O O O Nb Nb Ca Ca Nb Nb O O O O O O O O O O O O Nb Nb Ca Ca Nb Nb O O O O O O O O O O O O Nb Nb Ca Ca Nb Nb O O O O O O K K O I K K K O I K K K O I K K K O I K K K O I K K K O I K K K O I K K K O I K K K O I K K K O I K", "substrate_atoms": 126, "positions_from_the_learned_potential_A": [[2.27, 13.39, 7.11], [0.32, 1.59, 7.11], [3.01, 8.97, 7.35], [4.8, 6.01, 7.36], [4.85, 11.35, 7.55], [2.95, 3.64, 7.55], [1.14, 12.49, 8.14], [1.45, 2.49, 8.14], [1.3, 7.49, 8.12], [3.9, 14.98, 8.32], [3.77, 10.05, 8.54], [4.03, 4.93, 8.54], [2.17, 11.18, 9.06], [0.43, 3.8, 9.06], [0.38, 13.77, 9.16], [2.22, 1.21, 9.15], [0.05, 9.01, 9.2], [2.56, 5.98, 9.21], [5.18, 6.03, 10.05], [2.63, 8.95, 10.05], [4.76, 1.37, 10.18], [3.04, 13.61, 10.17], [3.14, 3.83, 10.45], [4.67, 11.15, 10.45], [1.46, 5.07, 10.76], [1.15, 9.91, 10.75], [1.3, 14.98, 10.96], [3.9, 7.49, 11.28], [4.15, 2.49, 11.43], [3.66, 12.5, 11.43], [0.61, 3.67, 11.79], [2.0, 11.31, 11.79], [2.09, 6.21, 11.97], [0.51, 8.78, 11.97], [2.68, 1.48, 12.14], [5.13, 13.5, 12.14], [2.54, 13.5, 12.92], [0.06, 1.48, 12.92], [3.09, 8.82, 13.07], [4.72, 6.16, 13.07], [4.56, 11.34, 13.32], [3.25, 3.64, 13.32], [1.04, 12.51, 13.6], [1.56, 2.47, 13.6], [1.3, 7.49, 13.81], [3.9, 0.0, 14.11], [3.64, 9.96, 14.32], [4.16, 5.02, 14.32], [1.96, 11.13, 14.6], [0.65, 3.85, 14.6], [0.49, 13.65, 14.85], [2.11, 1.33, 14.85], [5.15, 8.97, 15.01], [2.66, 6.01, 15.01], [0.06, 6.01, 15.79], [2.54, 8.97, 15.79], [4.72, 1.33, 15.94], [3.09, 13.65, 15.94], [3.25, 3.85, 16.19], [4.56, 11.13, 16.19], [1.56, 5.02, 16.47], [1.04, 9.96, 16.47], [1.3, 0.0, 16.68], [3.9, 7.49, 16.98], [4.16, 2.47, 17.19], [3.64, 12.51, 17.19], [0.65, 3.64, 17.47], [1.96, 11.34, 17.47], [2.11, 6.16, 17.72], [0.49, 8.82, 17.72], [2.66, 1.48, 17.87], [5.15, 13.5, 17.87], [2.54, 13.5, 18.65], [0.06, 1.48, 18.65], [3.09, 8.82, 18.81], [4.72, 6.16, 18.81], [4.56, 11.34, 19.06], [3.25, 3.64, 19.06], [1.04, 12.51, 19.34], [1.56, 2.47, 19.34], [1.3, 7.49, 19.55], [3.9, 0.0, 19.84], [3.64, 9.96, 20.06], [4.16, 5.02, 20.06], [1.96, 11.13, 20.34], [0.65, 3.85, 20.34], [0.49, 13.65, 20.59], [2.11, 1.33, 20.59], [5.15, 8.97, 20.74], [2.66, 6.01, 20.74], [0.04, 6.01, 21.57], [2.54, 8.96, 21.56], [4.75, 1.32, 21.67], [3.11, 13.69, 21.7], [3.24, 3.83, 21.91], [4.6, 11.18, 21.85], [1.55, 5.02, 22.2], [1.05, 9.97, 22.16], [1.31, 0.0, 22.34], [3.85, 7.43, 22.74], [4.18, 2.48, 22.88], [3.72, 12.52, 22.89], [0.61, 3.64, 23.25], [2.05, 11.31, 23.23], [2.05, 6.14, 23.5], [0.37, 8.9, 23.45], [2.72, 1.4, 23.61], [0.0, 13.52, 23.65], [2.63, 13.45, 24.48], [0.09, 1.46, 24.45], [2.98, 8.67, 24.6], [4.7, 6.27, 24.72], [4.72, 11.28, 24.58], [3.21, 3.61, 24.67], [1.13, 12.43, 25.05], [1.66, 2.36, 25.07], [1.07, 7.71, 25.21], [4.02, 14.91, 25.43], [3.7, 10.02, 25.54], [4.37, 4.75, 25.65], [2.19, 11.11, 26.14], [0.77, 3.8, 26.09], [0.36, 13.35, 26.38], [2.35, 1.32, 26.33], [4.89, 9.21, 26.6], [3.64, 5.24, 27.2], [1.3, 4.33, 46.65], [3.9, 6.53, 45.11], [1.29, 6.11, 45.03], [3.9, 10.13, 45.07], [1.29, 8.18, 43.39], [1.3, 4.38, 43.11], [3.9, 9.92, 41.38], [1.3, 9.92, 41.38], [3.9, 6.17, 41.38], [1.3, 4.3, 39.52], [1.3, 8.04, 39.52], [3.9, 6.17, 37.66], [1.3, 6.17, 37.66], [3.9, 9.92, 37.66], [1.3, 8.04, 35.8], [1.3, 4.3, 35.8], [3.89, 9.86, 33.87], [1.29, 9.9, 34.01], [3.91, 6.19, 34.04], [1.33, 4.39, 32.15], [1.28, 8.13, 31.87], [3.94, 6.51, 29.65], [1.32, 6.13, 30.29], [3.83, 10.12, 30.32], [1.5, 4.21, 28.62], [1.3, 11.82, 46.65], [3.9, 14.02, 45.11], [1.29, 13.6, 45.03], [3.9, 2.64, 45.07], [1.29, 0.69, 43.39], [1.3, 11.87, 43.11], [3.9, 2.42, 41.38], [1.3, 2.42, 41.38], [3.9, 13.66, 41.38], [1.3, 11.79, 39.52], [1.3, 0.55, 39.52], [3.9, 13.66, 37.66], [1.3, 13.66, 37.66], [3.9, 2.42, 37.66], [1.3, 0.55, 35.8], [1.3, 11.79, 35.8], [3.92, 2.42, 33.89], [1.32, 2.43, 34.01], [3.9, 13.68, 34.04], [1.28, 11.83, 32.19], [1.34, 0.65, 31.94], [3.89, 13.95, 30.05], [1.29, 13.57, 30.38], [3.99, 2.55, 30.39], [1.17, 11.79, 28.59]], "relaxed_positions_A": [[2.27, 13.39, 7.11], [0.32, 1.59, 7.11], [3.01, 8.97, 7.35], [4.8, 6.01, 7.36], [4.85, 11.35, 7.55], [2.95, 3.64, 7.55], [1.14, 12.49, 8.14], [1.45, 2.49, 8.14], [1.3, 7.49, 8.12], [3.9, 14.98, 8.32], [3.77, 10.05, 8.54], [4.03, 4.93, 8.54], [2.17, 11.18, 9.06], [0.43, 3.8, 9.06], [0.38, 13.77, 9.16], [2.22, 1.21, 9.15], [0.05, 9.01, 9.2], [2.56, 5.98, 9.21], [5.18, 6.03, 10.05], [2.63, 8.95, 10.05], [4.76, 1.37, 10.18], [3.04, 13.61, 10.17], [3.14, 3.83, 10.45], [4.67, 11.15, 10.45], [1.46, 5.07, 10.76], [1.15, 9.91, 10.75], [1.3, 14.98, 10.96], [3.9, 7.49, 11.28], [4.15, 2.49, 11.43], [3.66, 12.5, 11.43], [0.61, 3.67, 11.79], [2.0, 11.31, 11.79], [2.09, 6.21, 11.97], [0.51, 8.78, 11.97], [2.68, 1.48, 12.14], [5.13, 13.5, 12.14], [2.54, 13.5, 12.92], [0.06, 1.48, 12.92], [3.09, 8.82, 13.07], [4.72, 6.16, 13.07], [4.56, 11.34, 13.32], [3.25, 3.64, 13.32], [1.04, 12.51, 13.6], [1.56, 2.47, 13.6], [1.3, 7.49, 13.81], [3.9, 0.0, 14.11], [3.64, 9.96, 14.32], [4.16, 5.02, 14.32], [1.96, 11.13, 14.6], [0.65, 3.85, 14.6], [0.49, 13.65, 14.85], [2.11, 1.33, 14.85], [5.15, 8.97, 15.01], [2.66, 6.01, 15.01], [0.06, 6.01, 15.79], [2.54, 8.97, 15.79], [4.72, 1.33, 15.94], [3.09, 13.65, 15.94], [3.25, 3.85, 16.19], [4.56, 11.13, 16.19], [1.56, 5.02, 16.47], [1.04, 9.96, 16.47], [1.3, 0.0, 16.68], [3.9, 7.49, 16.98], [4.16, 2.47, 17.19], [3.64, 12.51, 17.19], [0.65, 3.64, 17.47], [1.96, 11.34, 17.47], [2.11, 6.16, 17.72], [0.49, 8.82, 17.72], [2.66, 1.48, 17.87], [5.15, 13.5, 17.87], [2.54, 13.5, 18.65], [0.06, 1.48, 18.65], [3.09, 8.82, 18.81], [4.72, 6.16, 18.81], [4.56, 11.34, 19.06], [3.25, 3.64, 19.06], [1.04, 12.51, 19.34], [1.56, 2.47, 19.34], [1.3, 7.49, 19.55], [3.9, 0.0, 19.84], [3.64, 9.96, 20.06], [4.16, 5.02, 20.06], [1.96, 11.13, 20.34], [0.65, 3.85, 20.34], [0.49, 13.65, 20.59], [2.11, 1.33, 20.59], [5.15, 8.97, 20.74], [2.66, 6.01, 20.74], [0.04, 6.0, 21.55], [2.54, 8.98, 21.54], [4.74, 1.32, 21.65], [3.11, 13.7, 21.67], [3.21, 3.81, 21.91], [4.64, 11.2, 21.85], [1.56, 5.02, 22.22], [1.03, 9.98, 22.19], [1.31, -0.0, 22.38], [3.85, 7.45, 22.76], [4.18, 2.46, 22.89], [3.71, 12.54, 22.9], [0.57, 3.67, 23.23], [2.09, 11.3, 23.21], [2.07, 6.13, 23.51], [0.36, 8.88, 23.47], [2.69, 1.4, 23.6], [-0.0, 13.56, 23.64], [2.64, 13.46, 24.44], [0.07, 1.47, 24.42], [2.94, 8.68, 24.57], [4.72, 6.3, 24.73], [4.75, 11.28, 24.54], [3.2, 3.61, 24.67], [1.11, 12.44, 25.06], [1.65, 2.37, 25.08], [1.08, 7.73, 25.3], [4.02, 14.9, 25.45], [3.7, 10.03, 25.5], [4.34, 4.78, 25.66], [2.23, 11.14, 26.12], [0.72, 3.78, 26.09], [0.35, 13.37, 26.38], [2.34, 1.31, 26.32], [4.87, 9.23, 26.58], [3.57, 5.26, 27.17], [1.3, 4.31, 46.61], [3.9, 6.51, 45.07], [1.29, 6.09, 44.99], [3.91, 10.11, 45.03], [1.3, 8.16, 43.35], [1.3, 4.36, 43.07], [3.9, 9.9, 41.34], [1.3, 9.9, 41.34], [3.9, 6.15, 41.34], [1.3, 4.28, 39.48], [1.3, 8.02, 39.48], [3.9, 6.15, 37.62], [1.3, 6.15, 37.62], [3.9, 9.9, 37.62], [1.3, 8.02, 35.76], [1.3, 4.28, 35.76], [3.89, 9.85, 33.86], [1.29, 9.87, 33.96], [3.91, 6.18, 33.95], [1.32, 4.37, 32.11], [1.27, 8.09, 31.84], [3.92, 6.47, 29.67], [1.31, 6.08, 30.23], [3.82, 10.08, 30.3], [1.49, 4.16, 28.64], [1.3, 11.8, 46.61], [3.9, 14.0, 45.07], [1.29, 13.58, 44.99], [3.91, 2.62, 45.03], [1.3, 0.67, 43.35], [1.3, 11.85, 43.07], [3.9, 2.4, 41.34], [1.3, 2.4, 41.34], [3.9, 13.64, 41.34], [1.3, 11.77, 39.48], [1.3, 0.53, 39.48], [3.9, 13.64, 37.62], [1.3, 13.64, 37.62], [3.9, 2.4, 37.62], [1.3, 0.53, 35.76], [1.3, 11.77, 35.76], [3.92, 2.42, 33.87], [1.32, 2.41, 33.95], [3.9, 13.67, 33.96], [1.28, 11.79, 32.18], [1.33, 0.62, 31.91], [3.89, 13.89, 30.1], [1.29, 13.51, 30.36], [4.0, 2.49, 30.32], [1.16, 11.73, 28.6]], "largest_force_eV_per_A": 0.051}, "notes_on_the_results": {"warnings": ["The slab of K₃OI carries a field, by which its levels are put 0.15 eV higher at the interface than in its middle. The values are less sure for that.", "Alone, the slab of K₃OI has states deep in its gap, as a face that isn't fully reconstructed does. Its bare levels, the dipole and the work may therefore be far from a real surface's, and so may the line-up where the crystals hardly bond.", "In r²SCAN's narrower gaps the two crystals' bands overlap, so charge that passes between them may make the offsets too small.", "The joined cell has rearranged, moving an atom of O in CaNb₂O₆ by 1.4 Å, and another search could end elsewhere."]}, "run_times": ["structure search with the learned potential PET-MAD and D3 (176 atoms): 517 s on 16 vCPUs (AMD EPYC).", "r²SCAN+rVV10 potentials and edges of a bulk crystal in our DFT code, 2 runs (5 to 36 atoms): 9 to 12 s each on 16 vCPUs (AMD EPYC).", "HSE06 band edges of a bulk crystal in our DFT code (36 atoms): 21 s on 60 vCPUs (AMD EPYC).", "HSE06 band edges of a bulk crystal in our DFT code (5 atoms): 16 s on 16 vCPUs (Intel Xeon).", "r²SCAN+rVV10 relaxation of a slab in our DFT code, 3 runs (50 to 176 atoms): 82 to 1,215 s each on 16 vCPUs (AMD EPYC, Intel Xeon).", "r²SCAN+rVV10 single point of a slab in our DFT code, 3 runs (50 to 176 atoms): 37 to 540 s each on 16 vCPUs (Intel Xeon)."]}